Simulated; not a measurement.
{"formula": "Ta5Mn4P4", "space_group": "I4/m", "property": "plasma frequency and Fermi velocity", "method": {"name": "r²SCAN", "program": "The DFT code and BoltzTraP2 26.3.1", "known_error": "In our tests on 28 metals, its plasma frequencies missed the measured ones by 13% in the median and were mostly too high, most of all in the magnets Fe and FeSn, at 1.7 and 2.6 times the measured."}, "notes": ["BoltzTraP2 interpolated the bands from 3886 irreducible k-points. The sums over the Fermi surface are at 300 K, without spin–orbit coupling, averaged over magnetic domains. The plasma frequency is Drude's, unscreened. All electrons are taken to have one mean free path λ, which isn't calculated. Correlations that make electrons heavier are left out.", "These are the figures of the magnetic order that is given, and can change much with that order.", "The remaining notes are on the crystal's structure and ground state.", "r²SCAN can give a metal moments that are too large, or that the real one lacks, and can choose the wrong order."], "caution": "The crystal's structure or ground state is in some doubt; see the notes after the results.", "values": {"plasma_frequency_eV": 2.08, "rms_fermi_velocity_1e5_m_per_s": 2.1, "resistivity_times_mean_free_path_1e-16_ohm_m2": 26.2, "lowest_plasma_frequency_eV": 1.87, "highest_plasma_frequency_eV": 2.44, "resistivity_times_mean_free_path_along_best_axis_1e-16_ohm_m2": 20.2, "resistivity_times_mean_free_path_along_worst_axis_1e-16_ohm_m2": 30.7}, "structure": {"cell": {"a": 10.02, "c": 3.511}, "sites": [["Ta", "2a", 0, 0, 0], ["Ta", "8h", 0.301, 0.3709, 0], ["Mn", "8h", 0.1029, 0.5802, 0], ["P", "8h", 0.0575, 0.2524, 0]], "relaxed_in": "r²SCAN", "starting_structure": "a guess, made by putting other elements into another crystal's structure, and relaxing or resizing it with learned potentials"}, "ground_state": {"method": "r²SCAN", "program": "dft", "energy_above_hull_meV_per_atom": 21, "magnetic_order": "antiferromagnetic"}, "notes_on_the_results": {"notes": ["The plasma frequency is 1.87 eV in the ab plane and 2.44 along c, with a root mean square of 2.08. On their own k-mesh, these sums have 0.51 states per eV and atom at the Fermi level.", "The resistivity times λ is 30.7 × 10⁻¹⁶ Ω m² in the ab plane and 20.2 along c, with a harmonic mean of 26.2.", "The remaining notes are on the crystal's structure and ground state.", "In its magnetic order, a distortion strains the crystal by up to 0.5% and shifts atoms by up to 0.03 Å, which is averaged out in the structure that is given."]}, "run_times": {"this_property": ["r²SCAN single point with band energies, 22 runs (26 atoms, 300 k-points, spin-polarised): from 66 s (bands at 69 k-points) to 8.7 min (bands at 389 k-points) on 16 vCPUs, summing to 62 min.", "BoltzTraP2, band interpolation and Boltzmann transport, 4 runs (26 atoms, 26 bands): from 4 s (69 irreducible k-points) to 15 s (1,301 irreducible k-points) on 4 vCPUs (AMD EPYC), summing to 28 s.", "BoltzTraP2, band interpolation and Boltzmann transport (26 atoms, 26 bands, 3,886 irreducible k-points): 42 s on 32 vCPUs (AMD EPYC).", "Together these used 17 vCPU-hours."]}}